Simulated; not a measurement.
{"formula": "NaGdSiS4", "space_group": "P2_1", "property": "effective masses", "method": {"name": "r²SCAN without spin–orbit coupling or phonons, as the bare bands' conductivity masses, averaged over each edge's carriers at 300 K", "program": "The DFT code and BoltzTraP2 26.3.1"}, "notes": ["A carrier's mass is the harmonic mean over directions.", "The distance to the next band is the least at one k-point, among the states within 0.1 eV of the edge.", "Spin–orbit coupling on its heavy atoms can change the masses markedly.", "The moments are held in their order, which a real crystal may have lost at 300 K. Another order, even of nearly the same energy, can halve or double a heavy mass.", "Values are capped at 50 mₑ. A heavier mass is only rough, and the interpolation's noise can make it far too light.", "Coordinates of k are in the reciprocal axes of the conventional cell.", "The remaining notes are on the crystal's structure and ground state.", "The gap in r²SCAN is typically 20 to 30% too narrow, by our tests.", "r²SCAN can choose the wrong magnetic order, or give one to a crystal that really has none."], "caution": "Some of these results are doubtful; see the notes after them.", "structure": {"cell": {"a": 6.42, "b": 6.627, "c": 7.852, "beta": 106.25}, "sites": [["Na", "2a", 0.2367, 0, 0.4377], ["Gd", "2a", 0.2749, 0.9751, 0.9471], ["Si", "2a", 0.2687, 0.4387, 0.1898], ["S", "2a", 0.0654, 0.4221, 0.3561], ["S", "2a", 0.0841, 0.3888, 0.9223], ["S", "2a", 0.4641, 0.7038, 0.2258], ["S", "2a", 0.4888, 0.7102, 0.7556]], "relaxed_in": "r²SCAN", "starting_structure": "a guess, made by putting other elements into another crystal's structure, and relaxing or resizing it with learned potentials"}, "values": {"electron_mass_mₑ": "over 50", "electron_masses_by_direction_mₑ": {"at 3° from a": "over 50", "along b": "over 50", "at 3° from the normal to the ab plane": "over 50"}, "electron_density_of_states_mass_mₑ": 37, "effective_density_of_conduction_states_at_300_K_per_cm3": 5.6e+21, "conduction_bottom_at": "zone-boundary point k = (0.5, 0.5, 0)", "distance_to_the_next_conduction_band_of_its_spin_eV": 0.01, "hole_mass_mₑ": 1.9, "hole_masses_by_direction_mₑ": {"along b": 1.2, "at 12° from [10−1]": 1.6, "along [101]": 12}, "hole_density_of_states_mass_mₑ": 3.5, "effective_density_of_valence_states_at_300_K_per_cm3": 1.6e+20, "valence_top_at": "near k = (0.41, 0, −0.59)", "distance_to_the_next_valence_band_of_its_spin_eV": 0.03}, "ground_state": {"method": "r²SCAN", "program": "dft", "energy_above_hull_meV_per_atom": 0, "magnetic_order": "antiferromagnetic", "kind_of_order_is_decided_in_this_method": false}, "notes_on_the_results": {"notes": ["Electrons, whose edge lies at the zone-boundary point k = (0.5, 0.5, 0): 250 mₑ at 3° from a, 260 along b and 460 at 3° from the normal to the ab plane, with a harmonic mean of 300. Their density-of-states mass, with all bands and valleys, is 36.6 mₑ. At the edge's own wavevector, the next band of its spin lies 0.05 eV higher. Among the states within 0.1 eV of the edge, that vertical distance falls to about 0.01 eV.", "HSE06 puts the conduction bottom at zone-boundary point k = (0.5, 0, 0), so the electrons' masses may differ from these.", "The conduction bottom is probably gadolinium's empty 4f level, as it chiefly was in 161 of the 162 similar crystals with such heavy electrons whose edges we analysed. The electrons' masses then depend strongly on where that level falls, and in one repeat a second code's was nearly three times as heavy.", "The remaining notes are on the crystal's structure and ground state.", "The magnetic order is undecided, since the lowest states are too close to rank with confidence.", "The gap depends on the order: in r²SCAN and on the same k-points, another state, with a net moment of 7.0 μB per formula unit, has a gap that is 0.06 eV narrower."], "on_the_method": {"known_error": "We have no test on magnets or on bands as narrow as its electrons', whose masses depend strongly on the functional, and whose real carriers often hop as small polarons."}}, "run_times": {"this_property": ["r²SCAN single point with band energies, 6 runs (14 atoms, 120 k-points, spin-polarised): from 17 s (bands at 1 k-point) to 85 s (bands at 320 k-points) on 16 vCPUs, summing to 5.0 min.", "BoltzTraP2, band interpolation and Boltzmann transport (14 atoms, 24 bands, 617 irreducible k-points): 14 s on 4 vCPUs (AMD EPYC).", "Together these used 80 vCPU-minutes."]}}